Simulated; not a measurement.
{"series": "On the (111) face of a bixbyite oxide, a metal atom takes 3 Cl and then 1 DME", "what_changes": "the compound", "about": "These values are gathered from the members' own records, and the series may have further members that aren't given here. A pair of members is compared in the methods that have both. The methods disagree on it if two put it in opposite orders, each by more than any stated margin, and it's otherwise too close to tell if one is within that margin. Signs are counted likewise. A percentage is null where the mean size is within the margin. Agreement between methods doesn't show that they're right.", "quantities": [{"quantity": "the energy to take up the last ligand, in eV", "methods_and_checks": ["A model of a step in thermal atomic layer etching. Materials and reagents are varied systematically, so this pair needn't be a known or workable etch. Each value is the energy of its equation's right side less the left, so a large positive one is a very unfavourable step. What isn't in square brackets is a gas. Each gas is the one written molecule, though some would condense or form dimers, as those of Al and Ga do strongly. Plane-wave PAW DFT, with no zero-point terms. Learned potentials proposed the structures, r²SCAN+rVV10 converged them, and any other method is a single point on those. RPBE has no dispersion term, so can put a state that dispersion binds, as it does a large adsorbed molecule, far too high. This sort of step hasn't been checked against measurements on surfaces. With two or more ligands on the atom, one search alone can miss a far lower form. "], "members": [{"member": "In₂O₃", "note": "[In with 3 Cl, 3 H] + DME → [In with 3 Cl and 1 DME, 3 H]. With 3 Cl, 3 of the surface's own O have changed site. That state's energy includes this, on which the methods can differ much. With 3 Cl, a ligand is mainly bonded to a neighbouring In atom. With 3 Cl and 1 DME, 1 Cl lies under the surface, and no way there was calculated. So that state's energy isn't that of binding on top. With 3 Cl and 1 DME, 2 of the surface's own O have changed site. That state's energy includes this, on which the methods can differ much. DME is 1,2-dimethoxyethane. By a learned potential, the surface with 3 Cl on its In atom and 3 H on its O atoms is metastable by about 1.0 eV.", "r²SCAN+rVV10": -1.1, "HSE06-D3(BJ)": -1.02, "rev-vdW-DF2": -0.92, "RPBE": 0.2, "ωB97M-V": -1.28}, {"member": "Y₂O₃", "note": "[Y with 3 Cl, 3 H] + DME → [Y with 3 Cl and 1 DME, 3 H]. With 3 Cl, 3 of the surface's own O have changed site. That state's energy includes this, on which the methods can differ much. With 3 Cl and 1 DME, 1 Cl lies under the surface, and no way there was calculated. So that state's energy isn't that of binding on top. With 3 Cl and 1 DME, 2 of the surface's own O have changed site. That state's energy includes this, on which the methods can differ much. DME is 1,2-dimethoxyethane. By a learned potential, the surface with 3 Cl and 1 DME on its Y atom and 3 H on its O atoms is metastable by about 1.1 eV.", "r²SCAN+rVV10": -0.75, "HSE06-D3(BJ)": -0.69, "rev-vdW-DF2": -0.68, "RPBE": 0.25, "ωB97M-V": -0.95}], "agreement": {"margin": 0.03, "all methods but RPBE": {"on_each_member's_sign": {"agree": 2, "disagree": 0}, "on_each_pair's_order": {"agree": 1, "disagree": 0}}, "all methods": {"on_each_member's_sign": {"agree": 0, "disagree": 2}, "on_each_pair's_order": {"agree": 1, "disagree": 0}}, "HSE06-D3(BJ) against r²SCAN+rVV10": {"on_each_member's_sign": {"agree": 2, "disagree": 0}, "on_each_pair's_order": {"agree": 1, "disagree": 0}, "mean_difference": 0.07, "mean_absolute_difference_as_percent_of_the_mean_size": 7.6, "mean_absolute_difference_in_changes_between_members_as_percent_of_their_mean_size": 5.7}, "rev-vdW-DF2 against r²SCAN+rVV10": {"on_each_member's_sign": {"agree": 2, "disagree": 0}, "on_each_pair's_order": {"agree": 1, "disagree": 0}, "mean_difference": 0.125, "mean_absolute_difference_as_percent_of_the_mean_size": 13.5, "mean_absolute_difference_in_changes_between_members_as_percent_of_their_mean_size": 31.4}, "ωB97M-V against r²SCAN+rVV10": {"on_each_member's_sign": {"agree": 2, "disagree": 0}, "on_each_pair's_order": {"agree": 1, "disagree": 0}, "mean_difference": -0.19, "mean_absolute_difference_as_percent_of_the_mean_size": 20.5, "mean_absolute_difference_in_changes_between_members_as_percent_of_their_mean_size": 5.7}, "RPBE against r²SCAN+rVV10": {"on_each_member's_sign": {"agree": 0, "disagree": 2}, "on_each_pair's_order": {"agree": 1, "disagree": 0}, "mean_difference": 1.15, "mean_absolute_difference_as_percent_of_the_mean_size": 124.3, "mean_absolute_difference_in_changes_between_members_as_percent_of_their_mean_size": 85.7}}}, {"quantity": "the energy for the atom to leave with its ligands, in eV", "methods_and_checks": ["A model of a step in thermal atomic layer etching. Materials and reagents are varied systematically, so this pair needn't be a known or workable etch. Each value is the energy of its equation's right side less the left, so a large positive one is a very unfavourable step. What isn't in square brackets is a gas. Each gas is the one written molecule, though some would condense or form dimers, as those of Al and Ga do strongly. Plane-wave PAW DFT, with no zero-point terms. Learned potentials proposed the structures, r²SCAN+rVV10 converged them, and any other method is a single point on those. RPBE has no dispersion term, so can put a state that dispersion binds, as it does a large adsorbed molecule, far too high. This sort of step hasn't been checked against measurements on surfaces. With two or more ligands on the atom, one search alone can miss a far lower form. "], "members": [{"member": "In₂O₃", "note": "[In with 3 Cl and 1 DME, 3 H] → [vacancy, 3 H] + InCl₃(DME). With 3 Cl and 1 DME, 1 Cl lies under the surface, and no way there was calculated. So that state's energy isn't that of binding on top. With 3 Cl and 1 DME, 2 of the surface's own O have changed site. That state's energy includes this, on which the methods can differ much. By a learned potential, the surface with 3 Cl and 1 DME on its In atom and 3 H on its O atoms is metastable by about 0.7 eV.", "r²SCAN+rVV10": 3.72, "HSE06-D3(BJ)": 3.62, "rev-vdW-DF2": 2.9, "ωB97M-V": 3.92}, {"member": "Y₂O₃", "note": "[Y with 3 Cl and 1 DME, 3 H] → [vacancy, 3 H] + YCl₃(DME). With 3 Cl and 1 DME, 1 Cl lies under the surface, and no way there was calculated. So that state's energy isn't that of binding on top. With 3 Cl and 1 DME, 2 of the surface's own O have changed site. That state's energy includes this, on which the methods can differ much. By a learned potential, the surface with 3 Cl and 1 DME on its Y atom and 3 H on its O atoms is metastable by about 1.1 eV.", "r²SCAN+rVV10": 6.47, "HSE06-D3(BJ)": 6.63, "rev-vdW-DF2": 5.79, "RPBE": 3.35, "ωB97M-V": 6.88}]}, {"quantity": "the energy of the whole removal from this site, in eV", "methods_and_checks": ["A model of a step in thermal atomic layer etching. Materials and reagents are varied systematically, so this pair needn't be a known or workable etch. Each value is the energy of its equation's right side less the left, so a large positive one is a very unfavourable step. What isn't in square brackets is a gas. Each gas is the one written molecule, though some would condense or form dimers, as those of Al and Ga do strongly. Plane-wave PAW DFT, with no zero-point terms. Learned potentials proposed the structures, r²SCAN+rVV10 converged them, and any other method is a single point on those. RPBE has no dispersion term, so can put a state that dispersion binds, as it does a large adsorbed molecule, far too high. This sort of step hasn't been checked against measurements on surfaces. With two or more ligands on the atom, one search alone can miss a far lower form. "], "members": [{"member": "In₂O₃", "note": "[surface] + 3 HCl + DME → [vacancy, 3 H] + InCl₃(DME).", "r²SCAN+rVV10": -2.62, "HSE06-D3(BJ)": -2.59, "rev-vdW-DF2": -2.34, "RPBE": -1.98, "ωB97M-V": -2.64}, {"member": "Y₂O₃", "note": "[surface] + 3 HCl + DME → [vacancy, 3 H] + YCl₃(DME).", "r²SCAN+rVV10": -2.32, "HSE06-D3(BJ)": -2.19, "rev-vdW-DF2": -2.04, "RPBE": -1.99, "ωB97M-V": -2.23}], "agreement": {"margin": 0.03, "all methods but RPBE": {"on_each_member's_sign": {"agree": 2, "disagree": 0}, "on_each_pair's_order": {"agree": 1, "disagree": 0}}, "all methods": {"on_each_member's_sign": {"agree": 2, "disagree": 0}, "on_each_pair's_order": {"agree": 0, "disagree": 0, "too_close_to_tell": 1}}, "HSE06-D3(BJ) against r²SCAN+rVV10": {"on_each_member's_sign": {"agree": 2, "disagree": 0}, "on_each_pair's_order": {"agree": 1, "disagree": 0}, "mean_difference": 0.08, "mean_absolute_difference_as_percent_of_the_mean_size": 3.2, "mean_absolute_difference_in_changes_between_members_as_percent_of_their_mean_size": 33.3}, "rev-vdW-DF2 against r²SCAN+rVV10": {"on_each_member's_sign": {"agree": 2, "disagree": 0}, "on_each_pair's_order": {"agree": 1, "disagree": 0}, "mean_difference": 0.28, "mean_absolute_difference_as_percent_of_the_mean_size": 11.3, "mean_absolute_difference_in_changes_between_members_as_percent_of_their_mean_size": 0.0}, "ωB97M-V against r²SCAN+rVV10": {"on_each_member's_sign": {"agree": 2, "disagree": 0}, "on_each_pair's_order": {"agree": 1, "disagree": 0}, "mean_difference": 0.035, "mean_absolute_difference_as_percent_of_the_mean_size": 2.2, "mean_absolute_difference_in_changes_between_members_as_percent_of_their_mean_size": 36.7}, "RPBE against r²SCAN+rVV10": {"on_each_member's_sign": {"agree": 2, "disagree": 0}, "on_each_pair's_order": {"agree": 0, "disagree": 0, "too_close_to_tell": 1}, "mean_difference": 0.485, "mean_absolute_difference_as_percent_of_the_mean_size": 19.6, "mean_absolute_difference_in_changes_between_members_as_percent_of_their_mean_size": 103.3}}}, {"quantity": "the energy of the whole removal from the bulk crystal, in eV", "methods_and_checks": ["A model of a step in thermal atomic layer etching. Materials and reagents are varied systematically, so this pair needn't be a known or workable etch. Each value is the energy of its equation's right side less the left, so a large positive one is a very unfavourable step. What isn't in square brackets is a gas. Each gas is the one written molecule, though some would condense or form dimers, as those of Al and Ga do strongly. Plane-wave PAW DFT, with no zero-point terms. Learned potentials proposed the structures, r²SCAN+rVV10 converged them, and any other method is a single point on those. RPBE has no dispersion term, so can put a state that dispersion binds, as it does a large adsorbed molecule, far too high. This sort of step hasn't been checked against measurements on surfaces. With two or more ligands on the atom, one search alone can miss a far lower form. "], "members": [{"member": "In₂O₃", "note": "[In's share of the crystal] + 3 HCl + DME → InCl₃(DME) + 1.5 H₂O.", "r²SCAN+rVV10": -1.39, "HSE06-D3(BJ)": -1.45, "rev-vdW-DF2": -1.41, "RPBE": -1.66, "ωB97M-V": -1.46}, {"member": "Y₂O₃", "note": "[Y's share of the crystal] + 3 HCl + DME → YCl₃(DME) + 1.5 H₂O.", "r²SCAN+rVV10": -0.9, "HSE06-D3(BJ)": -0.79, "rev-vdW-DF2": -0.79, "RPBE": -1.11, "ωB97M-V": -0.85}], "agreement": {"margin": 0.03, "all methods but RPBE": {"on_each_member's_sign": {"agree": 2, "disagree": 0}, "on_each_pair's_order": {"agree": 1, "disagree": 0}}, "all methods": {"on_each_member's_sign": {"agree": 2, "disagree": 0}, "on_each_pair's_order": {"agree": 1, "disagree": 0}}, "HSE06-D3(BJ) against r²SCAN+rVV10": {"on_each_member's_sign": {"agree": 2, "disagree": 0}, "on_each_pair's_order": {"agree": 1, "disagree": 0}, "mean_difference": 0.025, "mean_absolute_difference_as_percent_of_the_mean_size": 7.4, "mean_absolute_difference_in_changes_between_members_as_percent_of_their_mean_size": 34.7}, "rev-vdW-DF2 against r²SCAN+rVV10": {"on_each_member's_sign": {"agree": 2, "disagree": 0}, "on_each_pair's_order": {"agree": 1, "disagree": 0}, "mean_difference": 0.045, "mean_absolute_difference_as_percent_of_the_mean_size": 5.7, "mean_absolute_difference_in_changes_between_members_as_percent_of_their_mean_size": 26.5}, "ωB97M-V against r²SCAN+rVV10": {"on_each_member's_sign": {"agree": 2, "disagree": 0}, "on_each_pair's_order": {"agree": 1, "disagree": 0}, "mean_difference": -0.01, "mean_absolute_difference_as_percent_of_the_mean_size": 5.2, "mean_absolute_difference_in_changes_between_members_as_percent_of_their_mean_size": 24.5}, "RPBE against r²SCAN+rVV10": {"on_each_member's_sign": {"agree": 2, "disagree": 0}, "on_each_pair's_order": {"agree": 1, "disagree": 0}, "mean_difference": -0.24, "mean_absolute_difference_as_percent_of_the_mean_size": 21.0, "mean_absolute_difference_in_changes_between_members_as_percent_of_their_mean_size": 12.2}}}]}